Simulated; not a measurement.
{"formula": "La2Pt2Si", "space_group": "Immm", "property": "plasma frequency and Fermi velocity", "method": {"name": "r²SCAN", "program": "The DFT code and BoltzTraP2 26.3.1", "known_error": "In our tests on 28 metals, its plasma frequencies missed the measured ones by 13% in the median and were mostly too high, most of all in the magnets Fe and FeSn, at 1.7 and 2.6 times the measured."}, "notes": ["BoltzTraP2 interpolated the bands from 903 irreducible k-points. The sums over the Fermi surface are at 300 K, without spin–orbit coupling. The plasma frequency is Drude's, unscreened. All electrons are taken to have one mean free path λ, which isn't calculated. Correlations that make electrons heavier are left out."], "structure": {"cell": {"a": 4.397, "b": 5.613, "c": 9.03}, "sites": [["La", "4i", 0, 0, 0.3036], ["Pt", "4g", 0, 0.2529, 0], ["Si", "2b", 0, 0.5, 0.5]], "relaxed_in": "r²SCAN", "starting_structure": "a guess, made by putting other elements into a known structure and scaling its cell"}, "values": {"plasma_frequency_eV": 2.97, "rms_fermi_velocity_1e5_m_per_s": 4.1, "resistivity_times_mean_free_path_1e-16_ohm_m2": 24.9, "lowest_plasma_frequency_eV": 2.5, "highest_plasma_frequency_eV": 3.6, "resistivity_times_mean_free_path_along_best_axis_1e-16_ohm_m2": 18.7, "resistivity_times_mean_free_path_along_worst_axis_1e-16_ohm_m2": 31.8}, "ground_state": {"method": "r²SCAN", "program": "dft", "energy_above_hull_meV_per_atom": 133, "magnetic_order": "none"}, "notes_on_the_results": {"notes": ["The plasma frequency is 3.60 eV along a, 2.70 along c and 2.50 along b, with a root mean square of 2.97. On their own k-mesh, these sums have 0.45 states per eV and atom at the Fermi level.", "The resistivity times λ is 18.7 × 10⁻¹⁶ Ω m² along a, 28.0 along c and 31.8 along b, with a harmonic mean of 24.9."]}, "run_times": {"this_property": ["r²SCAN single point with band energies, 4 runs (5 atoms, 480 k-points): from 12 s (bands at 130 k-points) to 27 s (bands at 320 k-points) on 4 vCPUs (AMD EPYC), summing to 79 s.", "r²SCAN single point with band energies (5 atoms, 480 k-points, bands at 903 k-points): 11 s on 16 vCPUs (AMD EPYC).", "BoltzTraP2, band interpolation and Boltzmann transport, 3 runs (5 atoms, 4 bands): from 3 s (298 irreducible k-points) to 9 s (903 irreducible k-points) on 4 vCPUs (AMD EPYC), summing to 16 s.", "Together these used 9.3 vCPU-minutes."]}}